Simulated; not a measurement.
{"subject": "Diffusion of the Si interstitial along the (131) twin boundary of TiSi2 (C54)", "series": ["Interstitials diffusing along the (131) twin boundary of TiSi2 (C54), in which the moving element changes", "Diffusion of the Si interstitial along grain boundaries of TiSi2 (C54), in which the boundary changes"], "method": "Plane-wave PAW r²SCAN, at a cutoff of 360 eV, with no spin–orbit coupling, zero-point energy, tunnelling or entropy. The periodic cell has 144 sites and one defect, 8.3 Å from its images. Its size is fixed, as are the atoms at its second boundary, 13.7 Å away. The perfect crystal's cell has 96 sites, and meshes that are about as dense. A learned potential proposed the defect's forms and the hops between them, some of several atoms at once, within about 4.5 Å of the boundary. An optimiser of ours then relaxed on r²SCAN's forces the forms that might be lowest, and the forms and saddles of the lowest routes, aiming at 0.03 eV/Å, on 5 k-points and with a Gaussian smearing of 0.25 eV. Those runs had no spin. Each relaxed hop was traced from end to end, in steps that move no atom by more than about 1 Å, so a short one may have no points but its ends and its top. No frequencies were calculated. Each energy is a single point on 27 k-points, with a search for lower electronic states, extrapolated from a smearing of 0.15 eV. There the program solves a few k-points and interpolates to the rest, and the search's trials take a coarser mesh. The other methods are such single points on r²SCAN's deciding structures, on 27 k-points, scaled to their own volume of TiSi2: PBEsol (330 eV, lengths × 0.996) and RPBE (330 eV, lengths × 1.0114). Lengths, charges and moments are r²SCAN's. A route is a chain of hops that carries the defect on without end, at least partly along the named direction, and its migration barrier is its highest point over that defect's lowest form. Forms with Si on the other element's site, beside an extra atom of that, were sought too, and a barrier counts from one if it's lowest. Hops to them weren't sought systematically, though any that turned up count, and that atom wasn't followed away. The clean boundary has the crystal's composition, and a strongly bound defect may mean that a real one doesn't. Each migration barrier counts from the lowest state in its own cell, so where the boundary binds the mover it can have a higher one than the crystal and still carry more.", "known_errors": "In random cases without a gap, a second search, twice as hard and on another potential, changed the easiest direction's value by 0.03 eV on average (2% of the mean value), and by over 0.1 eV in 4 of 32, and the other direction's by 0.02 eV on average (1% of the mean value), and by over 0.1 eV in 3 of 32. In tests, mostly of metals' grain boundaries, a new search in a cell of about twice the area changed the easiest direction's value by 0.15 eV on average (8% of the mean value), and by over 0.1 eV in 7 of 12, and the other direction's by 0.13 eV on average (6% of the mean value), and by over 0.1 eV in 3 of 11. One ordered boundary or interface at 0 K isn't a real one, which is more disordered and has many routes.", "lab_check": "Too few measurements could be compared to pass or fail our migration barriers in conducting compounds. The mean error of r²SCAN was 1.56 eV for 3 loosely measured activation energies of guests in films of TiN (205% of their size, with all of ours too high). Such measurements disagree widely, and a film may have open gaps between its grains.", "clean_boundary": {"method": "r²SCAN", "crystal": "C54", "disorientation_deg": 66.71, "energy_J_m2": 0.543, "excess_volume_A": -0.03, "work_of_separation_J_m2": 3.09, "roomiest_hole_radius_A": 1.89, "roomiest_hole_radius_in_the_bulk_A": 1.74, "repeat_in_coincidence_cells": 1, "found_by": "A search of 1,175 trials on interatomic potentials, ranked by the learned PET-MAD, varied the grains' slide, the boundary's number of atoms and its repeat, at the crystal's composition. r²SCAN relaxed the lowest candidates, and this is the lowest of those that ended soundly, or the simplest that ties with it."}, "in_the_perfect_crystal": [{"defect": "the Si interstitial", "searched": {"PET-MAD": {"starts": 142, "forms": 4, "paths": 186}, "r²SCAN": {"forms": 3, "paths": 1, "further_tops_looked_at": 4}}, "forms": [{"form": "A", "atoms_between_sites": ["Si", "Si"], "Si_atom_farthest_off_a_site": {"neighbours_A": {"Si": [2.24, 2.25, 2.26, 2.4], "Ti": [2.47, 2.6, 2.63, 2.73]}, "next_atom_beyond_those_A": 3.02, "Voronoi_volume_A3": 12.3, "from_the_nearest_Si_site_A": 1.22, "Bader_charge_e": -0.82}, "host_atoms_well_off_their_sites": 2, "over_the_lowest_form_eV": {"r²SCAN": 0.0}}, {"form": "B", "atoms_between_sites": ["Si", "Si", "Si"], "Si_atom_farthest_off_a_site": {"neighbours_A": {"Si": [2.25, 2.25, 2.27, 2.28], "Ti": [2.56, 2.56, 2.75, 2.77, 2.78]}, "next_atom_beyond_those_A": 3.68, "Voronoi_volume_A3": 12.1, "from_the_nearest_Si_site_A": 1.55, "Bader_charge_e": -0.78}, "host_atoms_well_off_their_sites": 3, "over_the_lowest_form_eV": {"r²SCAN": 0.06}}, {"form": "C", "atoms_between_sites": ["Si"], "Si_atom_farthest_off_a_site": {"neighbours_A": {"Si": [2.19, 2.19, 2.24, 2.26], "Ti": [2.56, 2.58, 2.64, 2.64]}, "next_atom_beyond_those_A": 3.05, "Voronoi_volume_A3": 11.4, "from_the_nearest_Si_site_A": 1.68}, "host_atoms_well_off_their_sites": 1, "over_the_lowest_form_eV": {"r²SCAN": 0.15}}], "main_hops": [{"hop": 1, "between_forms": ["A", "A"], "atoms_that_move_A": [["Si", 1.11], ["Si", 1.11]], "Si_at_the_top": {"neighbours_A": {"Si": [2.25, 2.27, 2.32, 2.55], "Ti": [2.45, 2.55, 2.63, 2.67]}, "next_atom_beyond_those_A": 3.11, "Voronoi_volume_A3": 12.7, "Bader_charge_e": -0.74}, "top_over_its_two_ends_eV": {"r²SCAN": [0.06, 0.06]}, "top_over_the_lowest_form_eV": {"r²SCAN": 0.06}}], "lowest_route_in_any_direction": {"hops_in_a_repeat": 2, "repeat_A": 4.78, "highest_hop": 1, "migration_barrier_eV": {"r²SCAN": 0.06, "PBEsol": 0.1, "RPBE": 0.08}}}], "at_the_boundary": [{"defect": "the Si interstitial", "searched": {"PET-MAD": {"starts": 384, "forms": 32, "paths": 584}, "r²SCAN": {"forms": 7, "paths": 6, "further_tops_looked_at": 23}}, "forms": [{"form": "A", "atoms_between_sites": ["Si", "Si"], "Si_atom_farthest_off_a_site": {"height_A": 0.06, "neighbours_A": {"Si": [2.24, 2.32, 2.39, 2.39, 2.44], "Ti": [2.44, 2.53, 2.7]}, "next_atom_beyond_those_A": 3.18, "Voronoi_volume_A3": 12.3, "from_the_nearest_Si_site_A": 1.2, "Bader_charge_e": -0.71}, "host_atoms_well_off_their_sites": 2, "over_the_lowest_form_eV": {"r²SCAN": 0.0}}, {"form": "B", "atoms_between_sites": ["Si", "Si"], "Si_atom_farthest_off_a_site": {"height_A": 2.22, "neighbours_A": {"Si": [2.23, 2.24, 2.25, 2.39], "Ti": [2.45, 2.67, 2.67, 2.72]}, "next_atom_beyond_those_A": 2.92, "Voronoi_volume_A3": 12.3, "from_the_nearest_Si_site_A": 1.2}, "host_atoms_well_off_their_sites": 2, "over_the_lowest_form_eV": {"r²SCAN": 0.14}}, {"form": "C", "atoms_between_sites": ["Si"], "Si_atom_farthest_off_a_site": {"height_A": 0.19, "neighbours_A": {"Si": [2.18, 2.19, 2.34, 2.36, 2.4], "Ti": [2.53, 2.64, 2.72]}, "next_atom_beyond_those_A": 2.89, "Voronoi_volume_A3": 11.5, "from_the_nearest_Si_site_A": 1.71}, "host_atoms_well_off_their_sites": 1, "over_the_lowest_form_eV": {"r²SCAN": 0.18}}, {"form": "D", "atoms_between_sites": ["Si", "Si"], "Si_atom_farthest_off_a_site": {"height_A": 1.01, "neighbours_A": {"Si": [2.25, 2.31, 2.31, 2.37, 2.5], "Ti": [2.66, 2.7, 2.8, 2.85, 2.87]}, "next_atom_beyond_those_A": 3.68, "Voronoi_volume_A3": 12.7, "from_the_nearest_Si_site_A": 1.53, "Bader_charge_e": -0.5}, "host_atoms_well_off_their_sites": 2, "over_the_lowest_form_eV": {"r²SCAN": 0.3}}, {"form": "E", "atoms_between_sites": ["Si"], "Si_atom_farthest_off_a_site": {"height_A": 0.73, "neighbours_A": {"Si": [2.23, 2.26, 2.27, 2.33, 2.42], "Ti": [2.6, 2.69, 2.72]}, "next_atom_beyond_those_A": 2.88, "Voronoi_volume_A3": 11.8, "from_the_nearest_Si_site_A": 1.72}, "host_atoms_well_off_their_sites": 1, "over_the_lowest_form_eV": {"r²SCAN": 0.34}}, {"form": "F", "atoms_between_sites": ["Si", "Si", "Si"], "Si_atom_farthest_off_a_site": {"height_A": 1.44, "neighbours_A": {"Si": [2.23, 2.29, 2.31, 2.33], "Ti": [2.45, 2.54, 2.73, 2.8]}, "next_atom_beyond_those_A": 2.93, "Voronoi_volume_A3": 12.0, "from_the_nearest_Si_site_A": 1.37, "Bader_charge_e": -0.7}, "host_atoms_well_off_their_sites": 3, "over_the_lowest_form_eV": {"r²SCAN": 0.39}}, {"form": "G", "atoms_between_sites": ["Si", "Si"], "Si_atom_farthest_off_a_site": {"height_A": 1.27, "neighbours_A": {"Si": [2.17, 2.24, 2.28, 2.3], "Ti": [2.49, 2.61, 2.78, 2.82]}, "next_atom_beyond_those_A": 3.11, "Voronoi_volume_A3": 12.4, "from_the_nearest_Si_site_A": 1.55}, "host_atoms_well_off_their_sites": 2, "over_the_lowest_form_eV": {"r²SCAN": 0.44}}], "main_hops": [{"hop": 1, "between_forms": ["D", "C"], "atoms_that_move_A": [["Si", 1.59]], "Si_at_the_top": {"height_A": 1.4, "neighbours_A": {"Si": [2.23, 2.27, 2.35, 2.7, 2.8], "Ti": [2.42, 2.6, 2.64]}, "next_atom_beyond_those_A": 3.02, "Voronoi_volume_A3": 13.1}, "top_over_its_two_ends_eV": {"r²SCAN": [0.24, 0.36]}, "top_over_the_lowest_form_eV": {"r²SCAN": 0.54}}, {"hop": 2, "between_forms": ["A", "E"], "atoms_that_move_A": [["Si", 1.77], ["Si", 1.66]], "Si_at_the_top": {"height_A": 0.36, "neighbours_A": {"Si": [2.25, 2.28, 2.29, 2.58], "Ti": [2.47, 2.47]}, "next_atom_beyond_those_A": 2.85, "Voronoi_volume_A3": 13.2, "Bader_charge_e": -0.74}, "top_over_its_two_ends_eV": {"r²SCAN": [0.58, 0.24]}, "top_over_the_lowest_form_eV": {"r²SCAN": 0.58}}, {"hop": 3, "between_forms": ["C", "F"], "atoms_that_move_A": [["Si", 1.41], ["Si", 1.3], ["Si", 0.85], ["Si", 0.83]], "Si_at_the_top": {"height_A": 1.44, "neighbours_A": {"Si": [2.25, 2.28, 2.28, 2.47], "Ti": [2.4, 2.48, 2.63, 2.77]}, "next_atom_beyond_those_A": 3.05, "Voronoi_volume_A3": 12.1, "Bader_charge_e": -0.89}, "top_over_its_two_ends_eV": {"r²SCAN": [0.41, 0.2]}, "top_over_the_lowest_form_eV": {"r²SCAN": 0.59}}, {"hop": 4, "between_forms": ["D", "E"], "atoms_that_move_A": [["Si", 1.37]], "Si_at_the_top": {"height_A": 1.16, "neighbours_A": {"Si": [2.22, 2.29, 2.63, 2.65, 2.77], "Ti": [2.4, 2.63, 2.69]}, "next_atom_beyond_those_A": 2.94, "Voronoi_volume_A3": 13.3}, "top_over_its_two_ends_eV": {"r²SCAN": [0.3, 0.26]}, "top_over_the_lowest_form_eV": {"r²SCAN": 0.6}}], "lowest_route_along_[10-1]": {"hops_in_a_repeat": 5, "repeat_A": {"[10-1]": 3.51, "normal to [10-1]": 7.48}, "highest_hop": 4, "migration_barrier_eV": {"r²SCAN": 0.6, "PBEsol": 0.51, "RPBE": 0.55}}, "lowest_route_along_the_normal_to_[10-1]": {"hops_in_a_repeat": 5, "repeat_A": {"[10-1]": 3.51, "normal to [10-1]": 7.48}, "highest_hop": 4, "migration_barrier_eV": {"r²SCAN": 0.6, "PBEsol": 0.51, "RPBE": 0.55}}}], "result": {"in the perfect crystal": {"migration_barrier_eV": {"r²SCAN": 0.06, "PBEsol": 0.1, "RPBE": 0.08}}, "along [10-1]": {"migration_barrier_eV": {"r²SCAN": 0.6, "PBEsol": 0.51, "RPBE": 0.55}}, "along the normal to [10-1]": {"migration_barrier_eV": {"r²SCAN": 0.6, "PBEsol": 0.51, "RPBE": 0.55}}, "segregation_energy_eV_negative_if_bound": {"r²SCAN": -0.17, "PBEsol": -0.25, "RPBE": -0.25}, "easiest_top_over_the_lowest_state_in_the_perfect_crystal_eV": {"r²SCAN": 0.44, "PBEsol": 0.26, "RPBE": 0.3}, "easiest_direction_less_the_perfect_crystal_eV": {"r²SCAN": 0.54, "PBEsol": 0.41, "RPBE": 0.47}, "agreement": "The methods agree on the sign. In r²SCAN, PBEsol and RPBE the migration barrier is higher along the boundary. They span 0.13 eV, or 24% of the largest.", "with_the_segregation_energy_counted": {"about": "That difference plus the segregation energy is the change in the activation energy of the flux that this defect carries, while it's dilute and in equilibrium with the perfect crystal. A strongly bound one soon fills its sites, and then gains less. Another defect may carry more.", "easiest_direction_less_the_perfect_crystal_eV": {"r²SCAN": 0.37, "PBEsol": 0.17, "RPBE": 0.22}, "agreement": "The methods agree on the sign. In r²SCAN, PBEsol and RPBE that flux has a higher activation energy along the boundary. They span 0.20 eV, or 54% of the largest."}, "log10_rates": {"about": "The common logarithm of (kT/h) exp(−E/kT), per second, with that migration barrier as E. The prefactor is assumed, and entropies and correlation are left out, so it may be off by a few powers of ten. It's for a defect that is already there.", "at_100_C": {"easiest direction": {"r²SCAN": 4.8, "PBEsol": 6.0, "RPBE": 5.5, "spread": 1.2}, "perfect crystal": {"r²SCAN": 12.1, "PBEsol": 11.5, "RPBE": 11.8, "spread": 0.6}}, "at_400_C": {"easiest direction": {"r²SCAN": 8.7, "PBEsol": 9.3, "RPBE": 9.0, "spread": 0.6}, "perfect crystal": {"r²SCAN": 12.7, "PBEsol": 12.4, "RPBE": 12.5, "spread": 0.3}}}}, "structures": {"of": "the Si interstitial, at the boundary, relaxed in r²SCAN", "cell_A": [[6.2638, 7.4844, 0.0], [-3.5063, 7.4844, 0.0], [0.0, 0.0, 27.4326]], "boundary_at_z_A": 13.72, "symbols": "Ti Ti Ti Ti Ti Ti Ti Ti Si Si Si Si Si Si Si Si Si Si Si Si Si Si Si Si Ti Ti Ti Ti Ti Ti Ti Ti Ti Ti Ti Ti Ti Ti Ti Ti Ti Ti Ti Ti Ti Ti Ti Ti Ti Ti Ti Ti Ti Ti Ti Ti Ti Ti Ti Ti Ti Ti Ti Ti Si Si Si Si Si Si Si Si Si Si Si Si Si Si Si Si Si Si Si Si Si Si Si Si Si Si Si Si Si Si Si Si Si Si Si Si Si Si Si Si Si Si Si Si Si Si Si Si Si Si Si Si Si Si Si Si Si Si Si Si Si Si Si Si Si Si Si Si Si Si Si Si Si Si Si Si Si Si Si Si Si", "lowest_form_A": [[1.4, 2.96, 0.41], [2.74, 5.87, 0.96], [4.99, 6.91, 25.63], [3.79, 4.06, 26.09], [2.78, 10.45, 0.41], [4.12, 13.36, 0.96], [6.37, 14.4, 25.63], [5.17, 11.55, 26.09], [5.22, 5.35, 0.4], [2.6, 0.58, 0.45], [0.2, 0.77, 0.92], [3.83, 3.39, 1.12], [1.33, 4.38, 25.55], [2.51, 1.89, 25.68], [2.54, 6.44, 25.9], [4.92, 1.69, 26.01], [6.6, 12.84, 0.4], [3.98, 8.06, 0.45], [1.58, 8.26, 0.92], [5.21, 10.88, 1.12], [2.71, 11.86, 25.55], [3.89, 9.37, 25.68], [3.92, 13.92, 25.9], [6.3, 9.17, 26.01], [5.14, 6.97, 2.61], [5.04, 2.38, 3.2], [2.62, 3.52, 4.96], [3.89, 6.39, 5.49], [0.09, 0.04, 7.21], [1.36, 2.92, 7.77], [3.8, 4.05, 9.45], [5.08, 6.91, 10.07], [1.36, 0.56, 11.72], [2.52, 3.43, 12.35], [4.82, 4.49, 14.07], [3.48, 1.61, 14.78], [1.05, 0.46, 16.29], [1.15, 5.08, 17.01], [3.64, 3.92, 18.76], [2.38, 1.09, 19.3], [6.19, 7.45, 21.01], [4.93, 4.58, 21.59], [2.49, 3.45, 23.27], [1.22, 0.6, 23.88], [6.52, 14.46, 2.61], [6.42, 9.86, 3.21], [4.0, 11.01, 4.96], [5.27, 13.88, 5.49], [1.47, 7.52, 7.21], [2.74, 10.39, 7.75], [5.19, 11.53, 9.46], [6.47, 14.4, 10.12], [2.71, 8.07, 11.73], [3.87, 10.92, 12.35], [6.2, 11.97, 14.1], [4.79, 9.07, 14.76], [2.5, 7.96, 16.4], [2.57, 12.52, 17.05], [5.01, 11.45, 18.73], [3.74, 8.58, 19.34], [7.57, 14.93, 21.01], [6.31, 12.07, 21.58], [3.87, 10.94, 23.27], [2.59, 8.08, 23.88], [2.59, 1.95, 2.66], [1.46, 4.5, 2.72], [3.9, 4.84, 3.2], [2.7, 7.37, 3.27], [1.44, 6.0, 4.93], [3.8, 1.04, 4.97], [1.35, 1.38, 5.46], [5.06, 3.91, 5.52], [3.8, 2.51, 7.16], [2.63, 5.06, 7.24], [5.07, 5.4, 7.72], [2.53, 0.44, 7.8], [2.64, 6.52, 9.45], [4.96, 1.57, 9.47], [2.54, 1.94, 10.0], [1.37, 4.44, 10.07], [4.97, 3.11, 11.71], [3.79, 5.59, 11.85], [3.8, 1.08, 12.25], [1.37, 5.82, 12.27], [1.02, 2.19, 14.1], [3.33, 6.93, 13.96], [5.14, 6.6, 15.38], [2.41, 4.1, 14.86], [3.57, 5.34, 16.61], [4.79, 2.91, 16.49], [2.31, 2.61, 16.97], [3.52, 0.09, 17.05], [4.82, 1.47, 18.71], [2.44, 6.42, 18.8], [4.9, 6.08, 19.29], [1.2, 3.62, 19.34], [2.49, 4.98, 20.98], [3.65, 2.43, 21.05], [1.22, 2.1, 21.55], [3.75, 7.06, 21.63], [3.65, 0.97, 23.27], [1.34, 5.94, 23.3], [3.8, 5.58, 23.79], [4.93, 3.07, 23.86], [3.97, 9.43, 2.65], [2.84, 11.98, 2.72], [5.28, 12.32, 3.21], [4.07, 14.86, 3.27], [2.82, 13.48, 4.93], [5.18, 8.52, 4.97], [2.73, 8.86, 5.46], [6.44, 11.4, 5.52], [5.18, 10.0, 7.16], [4.01, 12.53, 7.24], [6.45, 12.89, 7.75], [3.91, 7.91, 7.79], [4.03, 14.0, 9.44], [6.36, 9.05, 9.48], [3.9, 9.42, 9.95], [2.75, 11.89, 10.01], [6.36, 10.62, 11.75], [5.18, 13.07, 11.89], [5.14, 8.63, 12.1], [2.72, 13.22, 12.13], [2.33, 9.5, 14.0], [5.18, 14.37, 14.11], [7.42, 14.08, 14.82], [3.73, 11.52, 14.84], [4.99, 13.01, 16.35], [6.14, 10.44, 16.46], [3.71, 10.13, 16.98], [4.93, 7.77, 17.31], [6.22, 9.05, 18.82], [3.84, 13.92, 18.77], [6.28, 13.6, 19.26], [2.58, 11.04, 19.36], [3.86, 12.47, 20.96], [5.02, 9.93, 21.07], [2.58, 9.58, 21.56], [5.13, 14.54, 21.62], [5.03, 8.46, 23.28], [2.72, 13.42, 23.3], [5.17, 13.07, 23.79], [6.31, 10.55, 23.85], [0.2, -0.03, 13.78]], "top_of_the_easiest_route_A": [[1.4, 2.96, 0.41], [2.74, 5.87, 0.96], [4.99, 6.91, 25.63], [3.79, 4.06, 26.09], [2.78, 10.45, 0.41], [4.12, 13.36, 0.96], [6.37, 14.4, 25.63], [5.17, 11.55, 26.09], [5.22, 5.35, 0.4], [2.6, 0.58, 0.45], [0.2, 0.77, 0.92], [3.83, 3.39, 1.12], [1.33, 4.38, 25.55], [2.51, 1.89, 25.68], [2.54, 6.44, 25.9], [4.92, 1.69, 26.01], [6.6, 12.84, 0.4], [3.98, 8.06, 0.45], [1.58, 8.26, 0.92], [5.21, 10.88, 1.12], [2.71, 11.86, 25.55], [3.89, 9.37, 25.68], [3.92, 13.92, 25.9], [6.3, 9.17, 26.01], [5.15, 6.98, 2.62], [5.05, 2.38, 3.22], [2.63, 3.53, 4.97], [3.9, 6.4, 5.51], [0.1, 0.05, 7.22], [1.37, 2.93, 7.77], [3.84, 4.06, 9.49], [5.13, 6.95, 10.13], [1.42, 0.58, 11.77], [2.53, 3.43, 12.34], [4.82, 4.5, 14.13], [3.43, 1.5, 14.61], [1.04, 0.49, 16.43], [1.18, 5.05, 17.01], [3.62, 3.94, 18.71], [2.36, 1.08, 19.29], [6.18, 7.44, 21.01], [4.92, 4.57, 21.58], [2.49, 3.45, 23.26], [1.21, 0.59, 23.88], [6.53, 14.46, 2.62], [6.43, 9.87, 3.21], [4.01, 11.01, 4.96], [5.28, 13.88, 5.5], [1.49, 7.54, 7.23], [2.76, 10.41, 7.8], [5.22, 11.52, 9.46], [6.47, 14.42, 10.13], [2.73, 8.07, 11.86], [3.92, 10.88, 12.4], [6.2, 12.01, 14.08], [4.78, 9.07, 14.79], [2.46, 7.99, 16.43], [2.55, 12.56, 16.99], [5.01, 11.43, 18.74], [3.73, 8.57, 19.3], [7.56, 14.93, 21.0], [6.3, 12.06, 21.57], [3.87, 10.93, 23.26], [2.59, 8.08, 23.88], [2.6, 1.95, 2.66], [1.46, 4.5, 2.73], [3.9, 4.84, 3.21], [2.7, 7.37, 3.28], [1.46, 6.01, 4.95], [3.8, 1.05, 4.99], [1.36, 1.39, 5.46], [5.08, 3.92, 5.54], [3.82, 2.53, 7.18], [2.65, 5.07, 7.28], [5.09, 5.41, 7.76], [2.55, 0.44, 7.78], [2.67, 6.54, 9.51], [5.0, 1.56, 9.47], [2.48, 1.95, 9.9], [1.39, 4.47, 10.11], [5.08, 3.31, 11.79], [3.98, 5.56, 11.83], [3.84, 1.43, 11.83], [0.9, 2.02, 14.0], [3.48, 6.93, 14.17], [5.77, 6.67, 14.9], [2.39, 3.97, 14.86], [3.61, 5.49, 16.4], [4.75, 2.93, 16.44], [2.33, 2.6, 16.97], [3.51, 0.1, 17.06], [4.8, 1.48, 18.71], [2.44, 6.42, 18.77], [4.89, 6.08, 19.27], [1.19, 3.56, 19.32], [2.47, 4.97, 20.95], [3.63, 2.43, 21.03], [1.2, 2.09, 21.54], [3.74, 7.05, 21.61], [3.65, 0.97, 23.26], [1.33, 5.94, 23.29], [3.79, 5.58, 23.79], [4.93, 3.06, 23.85], [3.97, 9.44, 2.66], [2.84, 11.99, 2.72], [5.28, 12.32, 3.21], [4.08, 14.86, 3.27], [2.83, 13.49, 4.94], [5.18, 8.53, 4.98], [2.74, 8.88, 5.48], [6.45, 11.4, 5.53], [5.19, 10.0, 7.17], [4.03, 12.55, 7.25], [6.47, 12.9, 7.75], [3.93, 7.93, 7.83], [4.04, 14.04, 9.44], [6.34, 9.07, 9.49], [3.92, 9.41, 10.06], [2.79, 11.96, 10.05], [6.37, 10.58, 11.72], [5.05, 12.89, 11.63], [5.24, 8.54, 12.31], [2.84, 13.38, 12.49], [2.36, 9.56, 14.09], [4.56, 14.34, 14.35], [7.41, 14.06, 14.96], [3.76, 11.52, 14.88], [5.01, 12.98, 16.46], [6.14, 10.43, 16.48], [3.7, 10.12, 16.99], [4.87, 7.57, 17.12], [6.18, 8.97, 18.73], [3.82, 13.9, 18.77], [6.27, 13.58, 19.27], [2.56, 11.05, 19.32], [3.85, 12.46, 20.96], [5.02, 9.91, 21.04], [2.58, 9.58, 21.54], [5.12, 14.54, 21.61], [5.03, 8.45, 23.26], [2.71, 13.42, 23.29], [5.17, 13.06, 23.78], [6.31, 10.55, 23.85], [0.01, 6.96, 12.89], [1.81, 5.7, 12.56]]}, "run_times": ["search for forms and paths on the learned potential PET-MAD (145 atoms): 3,906 s on 16 vCPUs (AMD EPYC).", "r²SCAN relaxations of forms, paths and saddles in the DFT code, 22 runs (97 to 145 atoms): 118 to 1,533 s each on 8 vCPUs (AMD EPYC).", "search for forms and paths on the learned potential PET-MAD, 12 runs (97 to 145 atoms): 2 to 1,958 s each on 8 vCPUs (AMD EPYC, Intel Xeon).", "r²SCAN single point, with a search for lower electronic states, in the DFT code, 12 runs (144 to 145 atoms): 25 to 43 s each on one H200.", "PBEsol stresses of the perfect crystal, for its lattice, in the DFT code (6 atoms): 76 s on 16 vCPUs (AMD EPYC).", "PBEsol single point, with a search for lower electronic states, in the DFT code, 4 runs (144 to 145 atoms): 15 to 29 s each on one H200.", "RPBE stresses of the perfect crystal, for its lattice, in the DFT code (6 atoms): 59 s on 16 vCPUs (AMD EPYC).", "RPBE single point, with a search for lower electronic states, in the DFT code, 4 runs (144 to 145 atoms): 16 to 29 s each on one H200.", "r²SCAN single point, with a search for lower electronic states, in the DFT code, 5 runs (96 to 97 atoms): 278 to 361 s each on 8 vCPUs (AMD EPYC, Intel Xeon).", "PBEsol single point, with a search for lower electronic states, in the DFT code, 3 runs (96 to 97 atoms): 115 to 163 s each on 8 vCPUs (AMD EPYC).", "RPBE single point, with a search for lower electronic states, in the DFT code, 3 runs (96 to 97 atoms): 99 to 138 s each on 8 vCPUs (AMD EPYC)."]}